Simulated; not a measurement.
{"material": "perovskite BaTiO₃ with 5 Zr for Ti in 8 formula units, with its cations in a quasi-random order, stress-free", "wanted": "its energy against competing phases", "series": ["perovskite ATiO₃ with 5 Zr for Ti in 8 formula units, with its cations in a quasi-random order, stress-free: A changes", "perovskite BaTiO₃ with n times 1 Zr for Ti, with its cations in a quasi-random order, stress-free: the share changes", "perovskite BaTiO₃ with 5 M for Ti in 8 formula units, with its cations in a quasi-random order, stress-free: M changes"], "method": "Plane-wave PAW DFT in VASP 6.6.1 (a patched build, r10 and r13), at 0 K and without spin, in a neutral periodic cell, Ba₈Ti₃Zr₅O₂₄. It has a cutoff of 600 eV, mostly the GW potentials, a correction for Pulay stress, and 8 k-points, moved a quarter of a step off Γ. Its cations' order is the one in that cell whose pair correlations are nearest to a random alloy's. The learned potential PET-MAD searched for distortions from 34 shaken starts, and PBEsol relaxed its lowest minimum. As the cell repeats, its remaining Ti atoms form endless sheets of sites under 4 Å apart. Each functional relaxed the atoms and the lattice itself, and went on downhill wherever a vibration at Γ was unstable, alone or with a strain, whose stiffness was taken from the learned potential. So only distortions with this cell's period were tried. Each other phase has its own search and relaxations, in a cell and on a k-mesh of its own. HSE06's energies are for the r²SCAN+rVV10 structures, as PBEsol's on a fine k-mesh plus the hybrid's change from it on a coarse one.", "definitions": "A formula unit is that of the undoped host, BaTiO₃, with its share of any added or missing atoms. Energies have no zero-point or thermal part, and no surfaces. A cell's framework is the bonds of the cations on Ti's sites, up to 1.3 times each one's mean length. The cell counts as its phase while it keeps most of the ideal framework's bonds, gains few others, and keeps roughly its shape, so it may be tilted, distorted, or rebuilt around a dopant. Coordinations are Hoppe's effective ones. Other compounds of these elements, which weren't tried, may lie lower.", "known_errors": ["These energies have no check against measurements for such oxides.", "In four cases, finer k-meshes moved these energies by up to 1.5 meV per formula unit (6% of that difference), and HSE06's by up to 4 meV (1% of that one).", "A doped cell is one arrangement, and not an average over them. So the arrangement, and the cell's shape, can decide the sign of a change, and of a trend with the share.", "The learned potential slightly favours polar forms. Of the first 135 cells that were searched again from another seed, two ended lower, by 1 and 4 meV per formula unit. "], "a_formula_unit_could_split_into": {"perovskite BaTiO₃": 0.375, "perovskite BaZrO₃": 0.625}, "its energy over the compounds into which it could split, in meV per formula unit": {"r²SCAN+rVV10": 34.1, "PBEsol": 37.1, "LDA": 45.8, "HSE06": 26.0, "methods_agree_on_the_sign": "yes"}, "each_phase_in_r²SCAN+rVV10": {"perovskite": {"space_group": "Amm2", "a_b_c_A": [4.099, 4.146, 4.146], "volume_per_formula_unit_A3": 70.47, "mean_bond_A_and_coordination": {"Ba": [2.917, 11.9], "Ti": [1.942, 4.9], "Zr": [2.089, 5.9]}, "framework's_bonds": {"ideal": 48, "lost": 0, "new": 0}, "largest_shift_from_an_ideal_site_A": 0.2, "HSE06_gap_eV": 4.24}, "perovskite BaTiO₃": {"space_group": "R3m", "a_b_c_A": [4.005, 4.005, 4.007], "volume_per_formula_unit_A3": 64.27, "mean_bond_A_and_coordination": {"Ba": [2.829, 11.9], "Ti": [1.952, 5.1]}, "framework's_bonds": {"ideal": 24, "lost": 0, "new": 0}, "largest_shift_from_an_ideal_site_A": 0.19, "HSE06_gap_eV": 3.87}, "perovskite BaZrO₃": {"space_group": "I4/mcm", "a_b_c_A": [4.192, 4.197, 4.192], "volume_per_formula_unit_A3": 73.77, "mean_bond_A_and_coordination": {"Ba": [2.96, 11.9], "Zr": [2.098, 6.0]}, "framework's_bonds": {"ideal": 24, "lost": 0, "new": 0}, "largest_shift_from_an_ideal_site_A": 0.1, "HSE06_gap_eV": 4.75}}, "run_times": ["a search with the learned potential PET-MAD, 3 runs (20 to 40 atoms): 70 to 156 s each on 16 vCPUs (AMD EPYC, Intel Xeon).", "PBEsol relaxation in VASP, 3 runs (40 atoms): 277 to 738 s each on 32 vCPUs (AMD EPYC, Intel Xeon).", "PBEsol forces on displaced atoms in VASP, 13 runs (40 atoms): 1,143 to 3,277 s each on 32 vCPUs (AMD EPYC, Intel Xeon).", "r²SCAN+rVV10 relaxation in VASP, 2 runs (40 atoms): 2,464 to 2,657 s each on 32 vCPUs (AMD EPYC, Intel Xeon).", "PBEsol permittivity and Born charges by perturbation theory in VASP, 2 runs (40 atoms): 1,782 to 1,957 s each on 32 vCPUs (AMD EPYC, Intel Xeon).", "r²SCAN+rVV10 forces on displaced atoms in VASP, 3 runs (40 atoms): 1,200 to 1,639 s each on 32 vCPUs (AMD EPYC, Intel Xeon).", "LDA relaxation in VASP (40 atoms): 453 s on 32 vCPUs (AMD EPYC).", "LDA forces on displaced atoms in VASP, 6 runs (40 atoms): 344 to 2,587 s each on 32 vCPUs (AMD EPYC, Intel Xeon).", "r²SCAN+rVV10 relaxation under constant forces in VASP (40 atoms): 1,599 s on 32 vCPUs (AMD EPYC).", "r²SCAN+rVV10 levels on a fine mesh in VASP (40 atoms): 1,250 s on 32 vCPUs (AMD EPYC).", "PBEsol relaxation under constant forces in VASP (40 atoms): 336 s on 32 vCPUs (Intel Xeon).", "PBEsol levels on a fine mesh in VASP, 2 runs (40 atoms): 391 to 640 s each on 32 vCPUs (AMD EPYC, Intel Xeon).", "LDA permittivity and Born charges by perturbation theory in VASP (40 atoms): 1,530 s on 32 vCPUs (AMD EPYC).", "LDA relaxation under constant forces in VASP (40 atoms): 330 s on 32 vCPUs (Intel Xeon).", "LDA levels on a fine mesh in VASP (40 atoms): 694 s on 32 vCPUs (AMD EPYC).", "HSE06 single point in VASP, 3 runs (20 to 40 atoms): 317 to 1,037 s each on 32 vCPUs (AMD EPYC).", "dielectric-dependent hybrid single point in VASP (40 atoms): 679 s on 32 vCPUs (AMD EPYC).", "PBEsol relaxation in VASP, 8 runs (20 atoms): 161 to 1,376 s each on 16 vCPUs (AMD EPYC, Intel Xeon).", "PBEsol forces on displaced atoms in VASP, 3 runs (20 atoms): 767 to 1,087 s each on 16 vCPUs (AMD EPYC).", "r²SCAN+rVV10 relaxation in VASP, 3 runs (20 atoms): 628 to 1,271 s each on 16 vCPUs (AMD EPYC, Intel Xeon).", "PBEsol permittivity and Born charges by perturbation theory in VASP, 2 runs (20 atoms): 784 to 1,120 s each on 16 vCPUs (AMD EPYC, Intel Xeon).", "r²SCAN+rVV10 forces on displaced atoms in VASP, 4 runs (20 atoms): 716 to 1,099 s each on 16 vCPUs (AMD EPYC).", "LDA relaxation in VASP, 2 runs (20 atoms): 174 to 296 s each on 16 vCPUs (AMD EPYC, Intel Xeon).", "LDA forces on displaced atoms in VASP, 2 runs (20 atoms): 508 to 547 s each on 16 vCPUs (AMD EPYC).", "PBEsol levels on a fine mesh in VASP, 2 runs (20 atoms): 147 to 291 s each on 16 vCPUs (AMD EPYC, Intel Xeon)."]}